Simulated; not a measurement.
{"material": "P2₁/m HfSe₃(001) on F-43m ZnSe(100)", "family": "junctions of semiconductors and insulators", "design": {"substrate": "ZnSe", "film": "HfSe3", "fit": 1}, "method": "One abrupt interface between two stoichiometric slabs in vacuum, at 0 K, with the film strained to the substrate. Indices are on the axes of each space group's standard setting. Each crystal was relaxed beforehand in r²SCAN+rVV10 in VASP. The learned potential PET-MAD ranked its faces and endings, and with D3 chose the arrangement, and but for magnetic metals and some other magnets set the film's thinning and inner displacements and each slab's far face, which DFT holds as they are. r²SCAN+rVV10 in our DFT code (PAW, 480 eV, dipole correction) relaxed up to 6 Å on each side of the interface, and the same atoms of each slab alone, for up to three pairs of endings. The values are those of the pair with the highest work of separation less the cost of its two cuts, which is the potential's less what the bare slabs gain in DFT. Band edges are those of the unstrained bulk crystals in HSE06, plus any spin–orbit shift from r²SCAN in VASP, lined up by the atoms' potentials in each slab's middle, and followed to the interface along any field there.", "check_against_measurements": {"summary": "The valence offsets were compared with published measurements on 103 pairs, whatever face was measured, and the conduction offsets on 40, many of them derived from measured gaps. They were 0.91 and 0.93 eV off (root mean square). Half of the valence offsets were within 0.38 eV, but 19 missed by over 1 eV, and the worst by 3.9 eV. Sorted afterwards, those with a face that is said to be made neutral by a partly filled plane, or with a warning of a field, did no better than predicting no change, and those with a gap of over 6 eV were about 1.2 eV off. The work and the dipole are unchecked. About a fifth of the library was added after this comparison: most of its magnets, ordered alloys and semimetals, every crystal of over 24 atoms, and those with Pr, Nd or a noble gas.", "properties": {"valence offset": {"bar": "missed, with a mean error in a change of 0.92 eV, against a bar of 0.35 and 1.76 for predicting no change", "least_change_taken_as_resolved": "0.95 eV"}, "conduction offset": {"bar": "missed, with a mean error in a change of 0.70 eV, against a bar of 0.35 and 1.42 for predicting no change", "least_change_taken_as_resolved": "0.95 eV"}}}, "known_limit": "Our DFT code often warns that a k-mesh, which is shifted off Γ, lacks the crystal's symmetry. For 107 bulk crystals with that warning, the HSE06 gaps were within 0.1 eV of VASP's. Its effect on the slabs is untested.", "warnings": ["Nothing tests how far the two crystals would react in time, or whether this interface could be grown. Other faces, endings or oxygen contents can give very different values."], "caution": "Some of these results are doubtful; see the notes after them.", "substrate": {"formula": "ZnSe", "space_group": "F-43m", "lattice_lengths_A": [5.645, 5.645, 5.645], "face": "(100)", "cells_in_the_ending": 2, "outer_planes_before_relaxing": "Zn, Se₂ at 1.4 Å, Zn₂ at 2.8 Å", "on_the_relaxed_bare_face": "each element's outermost atom lies at a depth of 0.0 Å for Zn and 0.1 Å for Se", "hse06_gap_eV": 2.34, "r2scan_rvv10_gap_without_spin_orbit_coupling_eV": 1.87, "spin_orbit_coupling_included": true, "bare_ionisation_energy_eV": 5.85, "bare_electron_affinity_eV": 3.51}, "film": {"formula": "HfSe3", "space_group": "P2_1/m", "lattice_lengths_A": [5.377, 3.723, 9.495], "face": "(001)", "cells_in_the_ending": 1, "outer_planes_before_relaxing": "Se₂, Hf at 1.6 Å, Se at 2.6 Å", "on_the_relaxed_bare_face": "each element's outermost atom lies at a depth of 0.0 Å for Se and 1.6 Å for Hf", "note": "The lattice lengths are the unstrained crystal's, and the bare levels the strained film's.", "hse06_gap_eV": 0.83, "r2scan_rvv10_gap_without_spin_orbit_coupling_eV": 0.45, "spin_orbit_coupling_included": true, "bare_ionisation_energy_eV": 5.68, "bare_electron_affinity_eV": 4.85}, "fit": "3 cells of HfSe₃(001) on 4 of ZnSe(100), with [100] along [001], in 63.7 Å² and 128 atoms; the film is strained by +5.0% and +1.1% in the plane and −0.9% along its normal", "values": {"valence_offset_eV": -0.44, "conduction_offset_eV": -1.95, "work_of_separation_J_per_m2": 0.27, "shortest_distance_across_A": 3.04, "interface_dipole_eV": -0.61, "alignment": "staggered (type II), with the lower conduction edge in HfSe₃ and the higher valence edge in ZnSe"}, "standard_errors": {"valence_offset_eV": 0.2, "conduction_offset_eV": 0.2, "interface_dipole_eV": 0.2}, "definitions": {"valence_offset_eV": "The film's valence edge less the substrate's.", "conduction_offset_eV": "The film's conduction edge less the substrate's.", "work_of_separation_J_per_m2": "The energy to part the interface into two relaxed slabs, with the film still strained.", "shortest_distance_across_A": "The shortest distance between an atom of the substrate and one of the film.", "interface_dipole_eV": "How far joining raises the film's levels against the substrate's, from where a common vacuum level puts them.", "standard_errors": "Rough allowances for tied endings, a field in a slab, charge in r²SCAN's bands or a semimetal's gap on the k-mesh. They aren't statistical, and leave out the method's own error."}, "search": ["the learned potential PET-MAD, with D3's dispersion, relaxed 32 placings of 2 pairs of endings, and has a work of separation of 0.31 J/m² for this one", "ZnSe(100) is made neutral by a partly filled outer plane, and ends, before relaxing and in 2 cells of its face, in Zn, Se₂ at 1.4 Å, Zn₂ at 2.8 Å", "HfSe₃ ends, before relaxing and in one cell of its face, in Se₂, Hf at 1.6 Å, Se at 2.6 Å"], "other_endings": ["in the same DFT with ZnSe ending in Se, Zn₂ at 1.4 Å, Se₂ at 2.8 Å, which ranks 0.41 J/m² behind: valence offset +1.46 eV, conduction offset −0.05 eV, dipole −0.10 eV and work of separation 0.15 J/m², with a bare ionisation energy of 7.24 eV for ZnSe and Se–Se nearest across (its joined cell's furthest atom, of Zn, moved 0.55 Å)"], "bonding": "shortest distance across 3.04 Å (Se–Zn, the film's atom first); contacts within 1.17 times their covalent radii and 0.7 Å of both atoms' shortest: none", "structure": {"cell_A": [[3.991, 3.991, 0.0], [-7.983, 7.983, 0.0], [0.0, 0.0, 60.48]], "symbols": "Zn Se Se Zn Zn Se Se Zn Zn Se Se Zn Zn Se Se Zn Zn Se Se Zn Zn Se Se Zn Zn Se Se Zn Zn Se Se Zn Zn Se Se Zn Zn Se Se Zn Zn Se Se Zn Zn Se Se Zn Zn Se Se Zn Zn Se Se Zn Se Se Hf Se Se Hf Se Se Se Se Hf Se Se Hf Se Se Se Se Hf Se Se Hf Se Se Se Se Hf Se Se Hf Se Se Se Se Hf Se Se Hf Se Se Se Se Hf Se Se Hf Se Se Se Se Hf Se Se Hf Se Se Se Se Hf Se Se Hf Se Se Se Se Hf Se Se Hf Se Se", "substrate_atoms": 56, "positions_from_the_learned_potential_A": [[1.99, 2.0, 7.6], [-0.25, 2.0, 7.73], [0.24, 5.99, 7.72], [-0.0, 7.98, 9.19], [-0.0, 3.99, 9.19], [1.99, 3.98, 10.62], [-2.0, 4.0, 10.62], [2.0, 2.0, 12.03], [2.0, 5.99, 12.03], [-0.0, 2.0, 13.44], [-0.0, 5.99, 13.44], [-3.99, 3.99, 14.85], [0.0, 3.99, 14.85], [2.0, 3.99, 16.27], [-2.0, 3.99, 16.27], [-2.0, 5.99, 17.68], [-2.0, 2.0, 17.68], [0.0, 2.0, 19.09], [0.0, 5.99, 19.09], [-3.99, 3.99, 20.52], [-0.02, 4.0, 20.5], [1.98, 4.0, 21.87], [-1.99, 4.01, 21.93], [-2.0, 5.98, 23.41], [2.0, 5.98, 23.33], [0.02, 1.73, 24.73], [0.04, 6.16, 24.8], [0.14, 3.93, 25.3], [-2.0, 5.99, 7.6], [-4.24, 5.99, 7.73], [-3.75, 9.98, 7.72], [3.99, 3.99, 9.19], [-4.0, 7.98, 9.19], [-2.0, 7.97, 10.62], [-5.99, 7.99, 10.62], [-2.0, 5.99, 12.03], [-2.0, 9.98, 12.03], [-3.99, 5.99, 13.44], [-3.99, 9.98, 13.44], [0.0, 0.0, 14.85], [-3.99, 7.98, 14.85], [-2.0, 7.98, 16.27], [-5.99, 7.98, 16.27], [2.0, 2.0, 17.68], [-5.99, 5.99, 17.68], [-3.99, 5.99, 19.09], [-3.99, 9.98, 19.09], [-7.98, 7.98, 20.5], [-3.96, 7.98, 20.5], [-1.99, 7.97, 21.93], [-5.96, 7.97, 21.87], [1.99, 1.99, 23.27], [-5.97, 5.99, 23.33], [-4.02, 5.83, 24.85], [-4.01, 10.25, 24.67], [-4.09, 8.07, 25.31], [-5.64, 10.27, 52.88], [-3.99, 11.94, 52.85], [1.83, 4.45, 51.26], [-0.15, 2.46, 50.33], [-4.81, 11.11, 49.31], [-6.8, 9.11, 48.39], [-0.96, 1.58, 46.8], [0.63, 3.32, 46.76], [-4.7, 11.16, 43.55], [0.9, 0.91, 43.51], [-1.24, 1.37, 41.92], [0.76, 3.37, 40.99], [-7.89, 8.03, 39.98], [-5.89, 10.03, 39.06], [-0.05, 2.49, 37.46], [1.55, 4.23, 37.42], [-7.78, 8.08, 34.21], [1.81, 1.83, 34.18], [-0.33, 2.28, 32.59], [1.66, 4.27, 31.65], [-6.98, 8.94, 30.62], [-5.02, 10.91, 29.71], [0.84, 3.53, 27.98], [2.53, 5.15, 28.21], [-0.32, 4.95, 52.88], [1.33, 6.62, 52.85], [-0.83, 7.11, 51.26], [-2.81, 5.12, 50.33], [0.51, 5.79, 49.31], [-1.48, 3.79, 48.39], [-3.62, 4.24, 46.8], [-2.03, 5.98, 46.76], [0.62, 5.84, 43.55], [-1.76, 3.58, 43.51], [-3.9, 4.03, 41.92], [-1.9, 6.03, 40.99], [-2.57, 2.7, 39.98], [-0.57, 4.7, 39.06], [-2.71, 5.16, 37.46], [-1.11, 6.89, 37.42], [-2.46, 2.76, 34.21], [-0.85, 4.49, 34.18], [-2.99, 4.94, 32.59], [-0.98, 6.94, 31.68], [-1.65, 3.62, 30.64], [0.33, 5.64, 29.73], [-1.82, 6.11, 28.13], [-0.17, 7.79, 28.14], [-2.98, 7.61, 52.88], [-1.33, 9.28, 52.85], [-3.49, 9.77, 51.26], [-5.47, 7.79, 50.33], [-2.15, 8.45, 49.31], [-4.14, 6.45, 48.39], [-6.28, 6.9, 46.8], [-4.69, 8.64, 46.76], [-2.04, 8.5, 43.55], [-4.43, 6.24, 43.51], [-6.57, 6.69, 41.92], [-4.56, 8.7, 40.99], [-5.23, 5.37, 39.98], [-3.23, 7.37, 39.06], [-5.37, 7.82, 37.46], [-3.78, 9.56, 37.42], [-5.12, 5.42, 34.21], [-3.51, 7.15, 34.18], [-5.65, 7.6, 32.59], [-3.67, 9.6, 31.65], [-4.32, 6.27, 30.65], [-2.31, 8.25, 29.74], [-4.43, 8.7, 28.05], [-2.85, 10.44, 28.17]], "relaxed_positions_A": [[1.99, 2.0, 7.6], [-0.25, 2.0, 7.73], [0.24, 5.99, 7.72], [-0.0, 7.98, 9.19], [-0.0, 3.99, 9.19], [1.99, 3.98, 10.62], [-2.0, 4.0, 10.62], [2.0, 2.0, 12.03], [2.0, 5.99, 12.03], [0.0, 2.0, 13.44], [0.0, 5.99, 13.44], [-3.99, 3.99, 14.85], [0.0, 3.99, 14.85], [2.0, 3.99, 16.27], [-2.0, 3.99, 16.27], [-2.0, 5.99, 17.68], [-2.0, 2.0, 17.68], [0.0, 2.0, 19.09], [0.0, 5.99, 19.09], [-3.99, 3.99, 20.51], [-0.02, 3.99, 20.49], [1.97, 4.0, 21.87], [-1.99, 4.0, 21.92], [-2.0, 5.98, 23.39], [2.0, 5.98, 23.32], [0.02, 1.72, 24.74], [0.03, 6.19, 24.8], [0.09, 3.95, 25.16], [-2.0, 5.99, 7.6], [-4.24, 5.99, 7.73], [-3.75, 9.98, 7.72], [3.99, 3.99, 9.19], [-4.0, 7.98, 9.19], [-2.0, 7.97, 10.62], [-5.99, 7.99, 10.62], [-2.0, 5.99, 12.03], [-2.0, 9.98, 12.03], [-3.99, 5.99, 13.44], [-3.99, 9.98, 13.44], [0.0, 0.0, 14.85], [-3.99, 7.98, 14.85], [-2.0, 7.98, 16.27], [-5.99, 7.98, 16.27], [2.0, 2.0, 17.68], [-5.99, 5.99, 17.68], [-3.99, 5.99, 19.09], [-3.99, 9.98, 19.09], [-7.98, 7.98, 20.5], [-3.97, 7.98, 20.49], [-2.0, 7.97, 21.93], [-5.97, 7.97, 21.88], [1.98, 1.99, 23.26], [-5.97, 5.99, 23.32], [-4.02, 5.79, 24.84], [-4.01, 10.25, 24.71], [-4.07, 8.03, 25.11], [-5.64, 10.27, 52.9], [-3.98, 11.95, 52.88], [1.84, 4.45, 51.29], [-0.15, 2.47, 50.35], [-4.81, 11.11, 49.34], [-6.8, 9.12, 48.41], [-0.96, 1.59, 46.82], [0.64, 3.33, 46.78], [-4.7, 11.17, 43.57], [0.9, 0.92, 43.54], [-1.24, 1.37, 41.95], [0.77, 3.38, 41.02], [-7.89, 8.03, 40.0], [-5.89, 10.03, 39.08], [-0.04, 2.5, 37.49], [1.55, 4.24, 37.45], [-7.77, 8.09, 34.24], [1.81, 1.83, 34.21], [-0.33, 2.29, 32.61], [1.67, 4.28, 31.69], [-6.98, 8.94, 30.66], [-4.99, 10.93, 29.75], [0.84, 3.5, 28.07], [2.53, 5.15, 28.21], [-0.31, 4.95, 52.9], [1.34, 6.63, 52.88], [-0.82, 7.12, 51.29], [-2.81, 5.13, 50.35], [0.52, 5.79, 49.34], [-1.48, 3.8, 48.41], [-3.62, 4.25, 46.82], [-2.02, 5.99, 46.78], [0.63, 5.85, 43.57], [-1.76, 3.58, 43.54], [-3.9, 4.04, 41.95], [-1.89, 6.04, 41.02], [-2.57, 2.71, 40.0], [-0.56, 4.71, 39.08], [-2.7, 5.16, 37.49], [-1.11, 6.9, 37.45], [-2.45, 2.77, 34.24], [-0.85, 4.5, 34.21], [-2.99, 4.95, 32.61], [-0.99, 6.95, 31.72], [-1.65, 3.62, 30.67], [0.33, 5.63, 29.76], [-1.82, 6.12, 28.15], [-0.15, 7.79, 28.18], [-2.98, 7.61, 52.9], [-1.32, 9.29, 52.88], [-3.49, 9.78, 51.29], [-5.47, 7.79, 50.35], [-2.15, 8.45, 49.34], [-4.14, 6.46, 48.41], [-6.28, 6.91, 46.82], [-4.69, 8.65, 46.78], [-2.03, 8.51, 43.57], [-4.42, 6.24, 43.54], [-6.56, 6.7, 41.95], [-4.56, 8.7, 41.02], [-5.23, 5.37, 40.0], [-3.22, 7.37, 39.08], [-5.36, 7.82, 37.49], [-3.77, 9.56, 37.45], [-5.11, 5.43, 34.24], [-3.51, 7.16, 34.21], [-5.65, 7.61, 32.61], [-3.66, 9.61, 31.7], [-4.32, 6.28, 30.67], [-2.31, 8.27, 29.77], [-4.47, 8.75, 28.14], [-2.82, 10.44, 28.18]], "largest_force_eV_per_A": 0.046}, "notes_on_the_results": {"warnings": ["ZnSe's bare levels, and so the dipole, are those of its partly filled plane, and may be far from a real surface's. So may the line-up, where the crystals hardly bond.", "In r²SCAN's narrower gaps the two crystals' bands overlap, so charge that passes between them may make the offsets too small.", "Alone, the slab of ZnSe has rearranged, moving an atom of Zn by 1.2 Å, much as in the joined cell. Its bare levels are that slab's, and the work is measured against it."]}, "run_times": ["structure search with the learned potential PET-MAD and D3 (128 atoms): 155 s on 16 vCPUs (Intel Xeon).", "r²SCAN+rVV10 potentials and edges of a bulk crystal in our DFT code, 2 runs (2 to 8 atoms): 5 to 6 s each on 16 vCPUs (AMD EPYC, Intel Xeon).", "HSE06 band edges of a bulk crystal in our DFT code, 2 runs (2 to 8 atoms): 6 to 15 s each on 16 vCPUs (AMD EPYC).", "r²SCAN+rVV10 relaxation of a slab in our DFT code, 5 runs (56 to 128 atoms): 76 to 562 s each on 16 vCPUs (AMD EPYC, Intel Xeon).", "r²SCAN+rVV10 single point of a slab in our DFT code, 5 runs (56 to 128 atoms): 36 to 190 s each on 16 vCPUs (AMD EPYC, Intel Xeon)."]}